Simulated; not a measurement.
{"formula": "La3Pt8Ga", "space_group": "R3m", "property": "orbital make-up of the electronic states", "method": {"name": "r²SCAN, with Löwdin's projections of the states", "program": "our DFT code", "known_error": "In our tests on 61 crystals, our DFT code and VASP agreed within 0.05 eV on a centre and 1 point on a share nine times in ten, but another choice of orbitals often changes a share by 10 to 60% of itself, and typically moves a centre by 0.1 eV, or by 0.3 for an early metal's d and 0.7 for a metal's p."}, "notes": ["Our DFT code projects the states on free atoms' orbitals, made orthogonal by Löwdin's method, and our own script averages over energy, so counts and shares are approximate.", "A shell's centre is the mean energy of the middle 80% of its filled states, over all its element's atoms, and its marks are the means around their 10% and 90% points. Its count includes its share of the bonds, so a formally empty shell has one too.", "Energies are from the Fermi level, and states are counted down to −12 eV, or −17 for La 5d, Ga 4s and Ga 4p. A shell may have gaps between its marks, so its centre is a mean and needn't be a level. Weight in a distant band can pull a mark far out, and the centre too.", "Densities of states are of both spins, and are converged to about 5%, except beside narrow peaks and in dips. Those at the Fermi level are averaged over about 0.1 eV, so beside a steep edge they take in its tail.", "The rest of the states lies in shells that aren't named, such as most elements' outer s, or in no orbital, as between the atoms. Most metals' empty p shells aren't projected on, so their neighbours' counts and shares take in part of that weight.", "The d shell of La is wide enough to take in part of the neighbours' states, so its weight in the filled states and at the Fermi level can be too high.", "The f shell of La is empty in the free atom, so its count is mixed in from other states, and its weight in the filled states and at the Fermi level depends much on the projection.", "These states are calculated without spin–orbit coupling, which would split Pt 5d."], "caution": "The crystal's structure or ground state is in some doubt; see the notes after the results.", "values": {"filled_shells": {"La 5d": {"electrons_per_atom": 2.1, "centre_eV": -3.48, "lower_mark_eV": -6.1, "upper_mark_eV": -0.7}, "La 4f": {"electrons_per_atom": 0.2, "centre_eV": -2.59, "lower_mark_eV": -5.0, "upper_mark_eV": -0.5}, "Pt 5d": {"electrons_per_atom": 8.9, "centre_eV": -3.49, "lower_mark_eV": -5.5, "upper_mark_eV": -1.5}, "Ga 4s": {"electrons_per_atom": 1.4, "centre_eV": -5.97, "lower_mark_eV": -8.5, "upper_mark_eV": -1.4}, "Ga 4p": {"electrons_per_atom": 1.9, "centre_eV": -3.4, "lower_mark_eV": -6.4, "upper_mark_eV": -0.4}}, "states_at_the_fermi_level_per_eV_per_atom": 0.61, "mean_states_per_eV_per_atom_in_ranges_from_the_fermi_level": {"−1.5 to 0 eV": 0.51, "−0.3 to 0 eV": 0.49, "0 to 0.3 eV": 0.5, "0 to 1.5 eV": 0.55}, "shares_at_the_fermi_level_percent": {"Pt 5d": 37, "La 5d": 25, "Ga 4p": 11, "La 4f": 3, "Ga 4s": 1, "the rest": 23}, "states_at_the_fermi_level_per_eV_per_atom_of_its_element": {"La 5d": 0.6, "La 4f": 0.082, "Pt 5d": 0.34, "Ga 4s": 0.07, "Ga 4p": 0.8}}, "structure": {"cell": {"a": 5.515, "c": 26.873}, "sites": [["La", "3a", 0, 0, 0], ["La", "3a", 0, 0, 0.1315], ["La", "3a", 0, 0, 0.5248], ["Pt", "3a", 0, 0, 0.3197], ["Pt", "3a", 0, 0, 0.8212], ["Pt", "9b", 0.164, 0.836, 0.4054], ["Pt", "9b", 0.1685, 0.8315, 0.9036], ["Ga", "3a", 0, 0, 0.6631]], "relaxed_in": "r²SCAN", "starting_structure": "a guess, made by putting other elements into a known structure and scaling its cell"}, "ground_state": {"method": "r²SCAN", "program": "our DFT code", "energy_above_hull_meV_per_atom": 59, "magnetic_order": "none"}, "notes_on_the_results": {"notes": ["Within 1.5 eV of the Fermi level the density of states, per eV and atom and averaged over about 0.1 eV, is highest (1.08) at the lower end of that range. Within 1.5 eV of the Fermi level it is lowest (0.28) at +0.30 eV.", "The remaining notes are on the crystal's structure and ground state.", "The crystal's relaxation moved far from the starting structure."]}, "run_times": {"this_property": ["Our DFT code, r²SCAN single point with density of states (12 atoms, 8×8×8 k-mesh, 14×14×14 k-mesh for the density of states): 2.3 min on 16 vCPUs (Intel Xeon)."]}}